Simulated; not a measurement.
{"series": "Adsorption of the hydrides of group 15 on amorphous InGaZnO₄ with 6.9 OH per nm²", "what_changes": "the element", "about": "These values are gathered from the members' own records, and the series may have further members that aren't given here. A pair of members is compared in the methods that have both. The methods disagree on it if two put it in opposite orders, each by more than any stated margin, and it's otherwise too close to tell if one is within that margin. Signs are counted likewise. A percentage is null where the mean size is within the margin. Agreement between methods doesn't show that they're right.", "quantities": [{"quantity": "adsorption energy, in eV", "methods_and_checks": ["Plane-wave PAW DFT, with one adsorbate in a periodic slab's cell. A learned potential proposed the poses, r²SCAN+rVV10 relaxed the best, and the other functionals took its lowest structure, which they relaxed again on metals and left as it was elsewhere, so another form may be lower in them. Each value is for the lowest structure found in which the adsorbate stays whole, counted from the clean slab and the free adsorbate, and is negative for binding. A member that reacted in every start, or in effect in its lowest structure, is missing. Reactions weren't searched for and no barrier was calculated, so a member with no remark on a lower product may be only metastable too. Members can also differ in their cell, as each one's coverage shows, and unlike surfaces in their slab's thickness and in how fully they're ended."], "members": [{"member": "NH3", "note": "0.9 per nm²; N bonded to the surface's Ga at 2.12 Å, hydrogen-bonded; counted from a metastable form of the clean slab; its class is unchecked against measurements", "r²SCAN+rVV10": -1.03, "rev-vdW-DF2": -0.9, "RPBE-D3": -0.79, "HSE06-D3": -0.95, "ωB97M-V": -0.98}, {"member": "PH3", "note": "0.9 per nm²; P partly bonded to the surface's Ga at 2.74 Å; counted from a metastable form of the clean slab; its class is unchecked against measurements", "r²SCAN+rVV10": -0.5, "rev-vdW-DF2": -0.41, "RPBE-D3": -0.38, "HSE06-D3": -0.52, "ωB97M-V": -0.46}, {"member": "AsH3", "note": "0.9 per nm²; As partly bonded to the surface's Ga at 3.03 Å; counted from a metastable form of the clean slab; its class is unchecked against measurements", "r²SCAN+rVV10": -0.45, "rev-vdW-DF2": -0.37, "RPBE-D3": -0.4, "HSE06-D3": -0.52, "ωB97M-V": -0.46}], "agreement": {"margin": 0.05, "all methods": {"on_each_member's_sign": {"agree": 3, "disagree": 0}, "on_each_pair's_order": {"agree": 2, "disagree": 0, "too_close_to_tell": 1}}, "rev-vdW-DF2 against r²SCAN+rVV10": {"on_each_member's_sign": {"agree": 3, "disagree": 0}, "on_each_pair's_order": {"agree": 2, "disagree": 0, "too_close_to_tell": 1}, "mean_difference": 0.1, "mean_absolute_difference_as_percent_of_the_mean_size": 15.2, "mean_absolute_difference_in_changes_between_members_as_percent_of_their_mean_size": 8.6}, "RPBE-D3 against r²SCAN+rVV10": {"on_each_member's_sign": {"agree": 3, "disagree": 0}, "on_each_pair's_order": {"agree": 2, "disagree": 0, "too_close_to_tell": 1}, "mean_difference": 0.137, "mean_absolute_difference_as_percent_of_the_mean_size": 20.7, "mean_absolute_difference_in_changes_between_members_as_percent_of_their_mean_size": 32.8}, "HSE06-D3 against r²SCAN+rVV10": {"on_each_member's_sign": {"agree": 3, "disagree": 0}, "on_each_pair's_order": {"agree": 2, "disagree": 0, "too_close_to_tell": 1}, "mean_difference": -0.00333, "mean_absolute_difference_as_percent_of_the_mean_size": 8.6, "mean_absolute_difference_in_changes_between_members_as_percent_of_their_mean_size": 25.9}, "ωB97M-V against r²SCAN+rVV10": {"on_each_member's_sign": {"agree": 3, "disagree": 0}, "on_each_pair's_order": {"agree": 2, "disagree": 0, "too_close_to_tell": 1}, "mean_difference": 0.0267, "mean_absolute_difference_as_percent_of_the_mean_size": 5.1, "mean_absolute_difference_in_changes_between_members_as_percent_of_their_mean_size": 10.3}}}]}